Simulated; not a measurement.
{"title": "Diffusion of Cu through TiSi, as an interstitial", "series": ["Cu in silicides, between the sites", "Guests in TiSi, between the sites"], "method": "Plane-wave PAW DFT in our DFT code, in a neutral periodic cell of the ideal crystal, of fixed size, at 0 K, with no zero-point energy or spin–orbit coupling. The learned potential PET-MAD-S 1.6 proposed starting structures, and gives none of the values. r²SCAN relaxed them with quicker settings: a 2×2×2 k-mesh, a smearing of 0.2 eV, coarser grids, larger cores for a host's late metals, and plane waves that fade out around 390 eV. r²SCAN's energies are single points at those structures, on a 6×6×5 mesh (interpolated from a coarser one) with that cutoff at 450 eV and a search for lower electronic and magnetic states, and are extrapolated from a smearing of 0.1 eV to none. PBEsol, RPBE and optB86b-vdW gave single points on the coarse mesh, with spin only where r²SCAN has moments and with those structures stretched to each one's own lattice, and take r²SCAN's correction for the mesh.", "search": "The potential found 12 forms and tried 42 paths between them. r²SCAN then made 17 relaxations, screened the saddles that could matter by single points, and made 7 climbing-image elastic bands, from bent starts. No saddle's vibrations were calculated. The search lets the guest push out a host atom that stays near, but adds no other defect to the ideal crystal. This is diffusion through the perfect lattice, while in a real film grain boundaries are often much faster.", "definitions": "The migration barrier is the highest saddle of the lowest path found on which the guest can travel without end, over the defect's lowest form. The highest saddle over the guest's own element is the solution energy plus the barrier. The guest comes from face-centred cubic Cu. A relaxation volume is by how much the defect would swell the crystal at a fixed shape (which the bulk modulus also assumes), and directions are on the conventional cell's three axes.", "known_errors": "Interstitials' barriers in compounds haven't been checked against measurements. In tests, a final mesh 1.6 times as dense moved 9 barriers by 0.01 eV on average (0.4% of their size, and 0.03 eV at most), and 21 vacancies' formation energies by 0.03 eV on average (1.4% of their size, and 0.13 eV at most). Cells of twice the size moved 14 barriers by 0.09 eV on average (3.0% of their size, and 0.39 eV at most), and 12 vacancies' formation energies by 0.07 eV on average (2.3% of their size, and 0.29 eV at most). VASP in our DFT code's place moved 7 barriers by 0.01 eV on average (0.3% of their size, and 0.02 eV at most), and 4 vacancies' formation energies by 0.01 eV on average (0.3% of their size, and 0.02 eV at most). The search can miss a lower path or form. Of 53 routes that a test searched again, twice as hard and with other potentials, 4 ended with a saddle or a resting form over 0.1 eV lower, and 2 with one that much higher, by up to 23% of the barrier. ", "host": {"name": "TiSi", "structure": "FeB type", "space_group": "Pnma (62)", "r²SCAN lattice constants, Å": [6.507, 3.631, 4.99], "r²SCAN bulk modulus, GPa": 155, "supercell": "96 sites, at least 11.91 Å from their images", "formation energy, eV per atom": {"r²SCAN": -0.81, "PBEsol": -0.85, "RPBE": -0.74, "optB86b-vdW": -0.77}, "r²SCAN mean Bader charges, e": {"Ti": 1.26, "Si": -1.26}, "r²SCAN chemical potentials, in eV from the pure elements'": {"Ti-rich": {"Ti": 0.0, "Si": -1.61}, "Si-rich": {"Ti": -1.61, "Si": 0.0}}}, "values": {"migration barrier, eV": {"r²SCAN": 2.16, "PBEsol": 2.17, "RPBE": 2.01, "optB86b-vdW": 2.06}, "solution energy, eV": {"r²SCAN": 2.62, "PBEsol": 2.53, "RPBE": 2.57, "optB86b-vdW": 2.55}, "highest saddle over the guest's own element, eV": {"r²SCAN": 4.77, "PBEsol": 4.7, "RPBE": 4.58, "optB86b-vdW": 4.61}, "directions": "That barrier is for travel along [0 1 0] or any equivalent.", "migration barrier in all three dimensions, eV": {"r²SCAN": 2.53, "PBEsol": 2.53, "RPBE": 2.35, "optB86b-vdW": 2.42}, "agreement": "r²SCAN, PBEsol, RPBE and optB86b-vdW put the migration barrier from 2.01 to 2.17 eV, a spread of 7% of r²SCAN's value."}, "rates": {"about": "Each is log₁₀ of a rate in s⁻¹, as ν exp(−E/kT) with that functional's energy. ν is 5.1 THz, the frequency in a sine-shaped well of the limiting hop's r²SCAN height, length and mass. That leaves out the entropy and the number of equivalent hops, which can add two or more decades, and an error of 0.1 eV is 0.75 decades at 400 °C.", "one interstitial's passages over the highest saddle": {"100 °C": {"r²SCAN": -16.5, "PBEsol": -16.6, "RPBE": -14.5, "optB86b-vdW": -15.1}, "400 °C": {"r²SCAN": -3.5, "PBEsol": -3.5, "RPBE": -2.4, "optB86b-vdW": -2.7}, "800 °C": {"r²SCAN": 2.6, "PBEsol": 2.5, "RPBE": 3.3, "optB86b-vdW": 3.0}}}, "the lowest form, in r²SCAN": {"form": "The guest lies off the sites, 2.02 Å from the nearest.", "guest's nearest atoms' distances, Å": {"Ti": [2.3, 2.31, 2.31, 2.32], "Si": [2.32, 2.37, 2.41, 2.41]}, "guest's Bader charge, e": -0.87, "guest's Bader volume, Å³": 12.6, "guest's moment, μB": 0.0, "relaxation volume, Å³": 14.8, "atoms around the guest (x y z from it, Å)": "Ti -2.25 0.00 0.47; Ti 0.39 2.05 -0.99; Ti 0.39 -2.05 -0.99; Si -1.15 0.00 -2.01; Ti 1.49 0.00 1.78; Si 2.16 0.00 -0.97; Si -0.52 1.81 1.50; Si -0.52 -1.81 1.50; Si -1.12 0.00 2.99; Si 2.74 -1.85 0.47; Si 2.74 1.85 0.47"}, "the highest saddle, in r²SCAN": {"on a hop in which": "the guest moves 2.52 Å", "guest's nearest atoms' distances, Å": {"Ti": [2.14, 2.14], "Si": [2.18, 2.19]}, "guest's Bader charge, e": -0.89, "guest's Bader volume, Å³": 14.4, "guest's moment, μB": 0.0, "relaxation volume, Å³": 18.3, "atoms around the guest (x y z from it, Å)": "Ti 1.52 1.15 0.97; Ti -1.53 -1.16 -0.95; Si 0.29 0.95 -1.94; Si -0.30 -0.95 1.95; Ti 2.10 -0.89 -1.82; Ti -2.11 0.88 1.84; Ti -1.15 2.66 -0.63; Ti 1.14 -2.67 0.64; Si 3.02 -0.90 0.75; Si -3.03 0.89 -0.74; Si 0.29 -2.73 -1.80; Si -0.29 2.72 1.81; Si -0.31 -0.94 -3.30; Si 0.30 0.93 3.31"}, "path": {"about": "Energies here are r²SCAN's with the quicker settings, over form A, which is the lowest with the final ones. These hops can be repeated without end, and each round advances the guest by 1.82 Å along [0 1 0] on average.", "forms": {"A": {"energy, eV": 0.0, "form": "The guest lies off the sites, 2.02 Å from the nearest."}}, "hops": [{"from": "A", "to": "A", "in which": "the guest moves 2.52 Å", "top, eV": 2.16}]}, "run_times": ["r²SCAN relaxation of the perfect supercell, in our DFT code (96 atoms): 67 s on 16 vCPUs (AMD EPYC).", "r²SCAN single points at the full cutoff, on the fine mesh with a search for lower electronic states, and on the coarse mesh, in our DFT code, 4 runs (96 to 97 atoms): 27 to 32 s each on one H100.", "single points in PBEsol, RPBE, optB86b-vdW, in our DFT code, 2 runs (96 to 97 atoms): 12 to 27 s each on one H100.", "relaxations of a reference crystal or molecule in each functional, in our DFT code, 8 runs (1 to 8 atoms): 6 to 63 s each on 8 vCPUs (AMD EPYC).", "a search for forms and paths with the learned potential PET-MAD-S 1.6, which only proposes structures (97 atoms): 505 s on 8 vCPUs (Intel Xeon).", "a stretch of the search for the lowest path, which is many r²SCAN relaxations and elastic bands, in our DFT code (97 atoms): 187 s on one H100."]}